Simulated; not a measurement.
{"reaction": "Ru(Me-amd)2(CO)2 + CH3 → Ru(CH3NC(CH3)NCH2)(Me-amd)(CO)2 + CH4", "what": "Abstraction in the gas: CH3 takes H from C.", "abbreviations": {"Me-amd": "N,N'-dimethylacetamidinate, C4H9N2"}, "about": "One reaction of two uncharged molecules in the gas. The first is a precursor for atomic layer or chemical vapour deposition, a fragment of one or the product of its earlier exchanges, and the other a co-reactant, etchant, by-product or radical that it may meet. Such reactions run where doses overlap, and are only analogues of those on a surface. The reaction was listed by rule, so the same pair may react faster in another way, and its molecules may never have been made. Each is taken as a monomer, though some, such as BH3 and many of Al's, dimerise. Formulas show which atoms are joined, and no multiple bonds.", "method": {"program": "PySCF 2.15.1, in Gaussian basis sets with density fitting. Elements beyond Kr have scalar-relativistic core potentials, and lighter ones no relativity.", "search": "The learned potential OrbMol-v2 searched each molecule's shapes, conformers and spins. It sought the path from random guesses with the bonds half made, and by drawing the free molecules together, and followed each saddle down on both sides. Isomers of one complex are taken to interconvert freely.", "structures": "The lowest few forms of each molecule and the lowest path's saddles were relaxed in ωB97X-D3(BJ), in def2-TZVP with def2-SVP on C and H. So were that path's intermediates, and the reactants' complex and the deepest one where the potential binds them by over 34 kJ/mol, in one whole spin. That functional also gave the harmonic vibrations (by finite differences), the dipoles, the Mayer bond orders and the Hirshfeld charges, whose free atoms are spherical, spin-restricted Hartree–Fock ones.", "energies": "Single points on those structures in def2-TZVPD, with no counterpoise correction. ωB97M-V is the main method, and each molecule has the spin that is lowest in it. Open shells are unrestricted, and so is a singlet saddle, pair's complex or molecule with a partly filled d shell, where ωB97X-D3(BJ) finds that lower. Those states were tested for stability only in that functional, from which the others start. The d⁰ molecules of Cr, Ru and Os were tested too, unless a doubt says otherwise, but are taken as open shells only where all four functionals prefer that by 8 kJ/mol or more, since exact exchange favours it. Other singlet molecules are restricted and untested. r²SCAN has no exact exchange, and usually puts barriers too low. Spin–orbit coupling is left out, but for the levels of free O, OH and halogen atoms, which are from separate first-order PBE0 runs in our DFT code.", "thermal_terms": "Ideal gases at 1 bar, of rigid rotors with unscaled harmonic vibrations, each in one conformer. The entropy of modes under about 100 cm⁻¹ is damped by Grimme's formula. All the methods share these terms.", "rates": "Transition-state theory from the free reactants over each saddle, with Eckart's tunnelling. That is in series with their meeting, as hard spheres 5 Å across, and with the products' parting, by detailed balance with such a meeting (or for a single product, with its falling apart at kT/h). They're forward rates, in the limit of high pressure, with any complex in a steady state. An error of 10 kJ/mol changes one eightfold at 300 °C. The shared entropies' error can be tenfold too, and isn't in the spread."}, "known_errors": ["Against measurements on small molecules, ωB97M-V missed three of our five marks. Its reaction enthalpies are off by 7 kJ/mol on average (8%) in 27 cases with no transition metal, which passed, and by 20 (24%) in 14 with one, which missed. Its 16 rates of abstraction are off threefold on average, which passed. Its 12 other rates are off twentyfold, and their changes between like cases by 106%, which missed. The worst are its only two of transition metals: Ti(NMe2)4 with NH3 is ten million times too slow, for no known reason, and Fe(CO)4 with H2, which changes spin, 20,000 times too fast. Its 20 activation energies are off by 7 kJ/mol (42%), which missed. In that order CCSD(T), which lacks that Ti case, is off by 6%, 16%, elevenfold, eightfold and 21%. Four more cases have no calculated rate. Nearly all the rates are of silanes and germanes, and none is of Mo, W, Ru, Rh or Ir, nor of an exchange between centres, a silylation, an addition to an oxo or a transfer of O.", "In 47 random cases with a rate, most of them small, a separate search from other random starts gave one over ten times higher in 1 (2%), by 300,000 times, and over ten times lower in 2.", "DFT refines only the potential's lowest saddle for a stage, unless that fails. "], "molecules": {"Ru(Me-amd)2(CO)2": {"spin": "singlet", "reacting_bonds": ["C–H 1.10 Å, order 0.96"], "charges_e": ["Ru +0.42", "C -0.07"], "dipole_D": 4.55, "symmetry_number": 2}, "CH3": {"spin": "doublet", "dipole_D": 0.0, "symmetry_number": 6}, "Ru(CH3NC(CH3)NCH2)(Me-amd)(CO)2": {"spin": "doublet", "charges_e": ["Ru +0.42"], "dipole_D": 3.6, "symmetry_number": 1}, "CH4": {"spin": "singlet", "reacting_bonds": ["C–H 1.10 Å, order 1.00"], "dipole_D": 0.0, "symmetry_number": 12}}, "reaction_enthalpy_at_298_K_kJ_mol": {"ωB97M-V": -85.0, "PW6B95-D3(BJ)": -94.5, "PBE0-D3(BJ)": -87.4, "r²SCAN-D4": -86.6, "range": "9.5 kJ/mol, 11% of their mean size", "signs": "agree"}, "of_which_zero_point_kJ_mol": 5.3, "reaction_entropy_at_298_K_J_mol_K": -16.0, "ωB97M-V_reaction_free_energy_at_1_bar_kJ_mol": {"100 °C": -79.6, "200 °C": -79.0, "300 °C": -78.5, "400 °C": -78.1}, "paths": [{"whole_spin": "doublet", "tries": 224, "path": "The lowest found. A lower one may exist.", "stages": [{"saddle_between": "the reactants' complex and the products' complex, by descents on the potential, whose saddle is like this one", "imaginary_mode_cm-1": "1443i", "enthalpy_over_the_free_reactants_at_298_K_kJ_mol": {"ωB97M-V": 30.3, "PW6B95-D3(BJ)": 16.4, "PBE0-D3(BJ)": 11.5, "r²SCAN-D4": 10.4, "range": "19.9 kJ/mol, 116% of their mean size", "signs": "agree"}, "of_which_zero_point_kJ_mol": -1.3, "entropy_at_298_K_J_mol_K": -141.8, "parting": ["C–H 1.26 Å, order 0.63"], "forming": ["C–H 1.49 Å, order 0.41"], "charge_on_the_first_reactants_atoms_e": 0.04, "spin_on_them": 0.43, "structure_Å": "Ru 0.00 0.00 0.00; C -2.01 1.95 1.77; H -1.66 2.85 1.23; H -2.99 1.67 1.35; H -2.17 2.24 2.83; N -1.04 0.90 1.62; C -0.94 -0.18 2.37; C -1.66 -0.44 3.67; H -0.93 -0.67 4.47; H -2.31 -1.32 3.57; H -2.26 0.42 3.98; N -0.12 -1.05 1.80; C 0.18 -2.34 2.30; H 0.23 -2.40 3.40; H -0.73 -3.16 1.99; H 1.08 -2.76 1.84; C -3.10 -1.13 -0.26; H -3.34 -0.87 0.79; H -4.01 -0.94 -0.86; H -2.92 -2.22 -0.28; N -1.95 -0.42 -0.74; C -1.97 0.68 -1.47; C -3.19 1.27 -2.12; H -3.71 1.94 -1.42; H -2.92 1.85 -3.01; H -3.90 0.48 -2.43; N -0.76 1.22 -1.50; C -0.40 2.49 -2.08; H -1.01 2.73 -2.97; H -0.51 3.32 -1.36; H 0.65 2.46 -2.39; C 1.63 0.80 0.45; O 2.61 1.32 0.71; C 0.82 -1.18 -1.19; O 1.30 -1.94 -1.91; C -1.80 -4.13 1.64; H -2.73 -3.62 1.92; H -1.57 -5.02 2.23; H -1.67 -4.26 0.56"}], "lowest_complexes_found": [{"what": "the reactants' complex", "enthalpy_over_the_free_reactants_at_298_K_kJ_mol": {"ωB97M-V": -5.2, "PW6B95-D3(BJ)": -5.2, "PBE0-D3(BJ)": -5.3, "r²SCAN-D4": -5.4, "range": "0.2 kJ/mol, of values near zero", "signs": "agree"}, "entropy_at_298_K_J_mol_K": -97.4, "parting": ["C–H 1.11 Å, order 0.94"], "forming": ["C–H 3.21 Å, order 0.00"], "charge_on_the_first_reactants_atoms_e": 0.0, "spin_on_them": 0.03}]}], "rates": {"°C": [100, 200, 300, 400], "log10_rate_constant_cm3_per_molecule_and_s": {"ωB97M-V": [-17.5, -16.7, -16.1, -15.6], "PW6B95-D3(BJ)": [-15.6, -15.2, -14.8, -14.5], "PBE0-D3(BJ)": [-15.0, -14.6, -14.4, -14.2], "r²SCAN-D4": [-14.8, -14.5, -14.3, -14.1], "range": [2.7, 2.2, 1.8, 1.5]}, "ωB97M-V_log10_chance_per_collision": [-8.2, -7.5, -6.9, -6.5], "ωB97M-V_limited_at_300_°C_by": "a saddle", "ωB97M-V_tunnelling_factor_at_the_highest_saddle": [4.2, 2.4, 1.8, 1.5]}, "run_times": ["search over shapes, conformers and spins, with the learned potential OrbMol-v2, 2 runs (34 to 35 atoms): 347 to 506 s each on 16 vCPUs (AMD EPYC).", "ωB97X-D3(BJ) relaxations and vibrations, and single points in four functionals, in PySCF, 2 runs (34 to 35 atoms): 7,007 to 10,235 s each on 32 vCPUs (AMD EPYC, Intel Xeon).", "search over shapes, conformers and spins, with the learned potential OrbMol-v2, 2 runs (4 to 5 atoms): 9 to 13 s each on 4 vCPUs (AMD EPYC, Intel Xeon).", "ωB97X-D3(BJ) relaxations and vibrations, and single points in four functionals, in PySCF, 2 runs (4 to 5 atoms): 15 to 17 s each on 4 vCPUs (AMD EPYC).", "search for a reaction's path, with the learned potential OrbMol-v2, 2 runs (39 atoms): 2,754 to 2,796 s each on 16 vCPUs (AMD EPYC).", "ωB97X-D3(BJ) saddle search and vibrations, and single points in four functionals, in PySCF (39 atoms): 9,595 s on 32 vCPUs (AMD EPYC).", "ωB97X-D3(BJ) relaxation of a complex, its vibrations, and single points in four functionals, in PySCF (39 atoms): 14,472 s on 32 vCPUs (AMD EPYC)."]}